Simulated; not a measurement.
{"film": "amorphous In–Al–Zn oxide (In:Al:Zn = 3:1:2)", "defect": "an oxygen vacancy", "series": "Oxygen vacancies in amorphous In–Al–Zn oxide (In:Al:Zn = 3:1:2), from site to site", "method": "Plane-wave PAW DFT in our DFT code, at the one k-point (¼, ¼, ¼) and at the film's own fixed lattice. r²SCAN found the structures, with the middle of a smooth cutoff at 330 eV in the searches and then at 540 eV. HSE06, DD-PBE0 and HISS are single points at those structures, at 510 eV. DD-PBE0 has 1/ε∞ = 0.274 of exact exchange, by the film's calculated ε∞, and HISS is a double range-separated hybrid. An even number of electrons was relaxed without spin, and then tested for a lower magnetic state in r²SCAN, but in the hybrids only at saddles with a narrow gap. \"HSE06, relaxed\" is no single point, but has each structure converged again in HSE06. At each charge DFT relaxed starting structures about the site, and for a full shell that stayed there a learned potential proposed more. The lowest form at the site was taken, which needn't be the lowest in the cell. Where hops were searched, it then settled, step by step, into any lower minimum that it reaches with its electrons kept, either over less than 0.2 eV or, if that minimum is no hop away, by a way no higher than its lowest hop. Values are for the settled form unless they say otherwise. A vacancy lies at that O site of the perfect film which is left over when all O are matched to those by the least movement, so it can move while trapped electrons stay on some of the same metals. An ionised one often settles at another site, and its main level then includes that move. Annealing, which wasn't done, would let an ionised one find lower sites and the glass close up further about it, and so raise its levels. Where no other start held two electrons, some moved metals or an O by 1 to 3 Å to make room for them, and how fast such a form arises is unknown. A hop moves an O or H by over 1.5 Å to another site, or changes what an H is bonded to. It keeps any trapped electrons at every minimum and saddle on its way, and in r²SCAN has a barrier back of at least 0.15 eV. Its barrier is r²SCAN's highest saddle over the start, with no zero-point energy or correction for images. Where it has several, those within 0.1 eV of that one were tested too, and some lower ones, as where its prefactor is large. Its rate adds the waiting time over any of them that lengthens the wait by a quarter or more in some method. An untested one may still be the slowest. A rate is along that one way, and counts no time in any minimum but the start. A hop's end may fall further. A single hop may be undone, so these aren't the activation energies of diffusion. Climbing-image nudged elastic bands (NEBs) ran towards the likeliest neighbouring minima. A saddle was sought at each hump, and any that converged was relaxed down both sides, until saddles, or NEBs with no hump, joined the two ends, or a few rounds had run. The lowest hops found are given, with each sort of end in turn. Rates are from harmonic transition-state theory with quantum modes and no thermal expansion, times Skodje and Truhlar's tunnelling factor for a parabolic barrier. A prefactor is one saddle's rate divided by exp(−barrier/kT), so it includes the zero-point energy, which the barrier leaves out. Every method's rate has r²SCAN's prefactor, in which any other mode within 15 cm⁻¹ of zero counts as 15. The modes are the whole cell's, at the lower cutoff. Structures and charges are r²SCAN's. A metal counts as bonded to O and to H within 2.65 and 2.45 Å for In, 2.35 and 2.2 Å for Al and 2.5 and 2.25 Å for Zn. A bond to O is broken or made if it passes that by 0.15 Å on both sides. Coordinates are in Å from the O, the vacant site, the H or the middle of two H.", "film's_making": "The film is modelled by 6 cubic and periodic cells of 154 atoms, with no surface and no hydrogen of their own. They're fully oxidised (In at +3, Al at +3, Zn at +2), so no cation dopes them, and they have no carriers. A learned potential cooled each from a melt, at 30 K/ps from 1,900 to 700 K, at no pressure. Its cations began mixed at random, and cells so small can't show whether they would separate. r²SCAN relaxed the cells to zero pressure, though a cube keeps a shear stress, mostly of 1 to 2 GPa, and aged them: it put a vacancy (neutral, and +2) or a proton at each O, or a hydride beside each metal atom, relaxed, undid that and relaxed again, and kept forms that were over 0.04 eV lower with no O–O or metal–metal bond. A wider search can still find lower ones. A sputtered or ALD film isn't made so, and its structure may differ.", "known_errors": "A random sample of defects was repeated, across some tens of amorphous oxides of In or Sn with various other cations. At the same structures, 55 r²SCAN barriers differed in VASP by 0.04 eV (root mean square; 5% of their mean). Against the RPA at the same structures, 227 barriers differed by 14% of their mean in r²SCAN, 8% in HSE06, 7% in DD-PBE0 and 18% in HISS (root mean squares). On average r²SCAN's were 7% lower, and HISS's 7% higher. The following tests are of the same methods in amorphous In–Ga–Zn oxides, and not in this film. At 34 sites r²SCAN's search was repeated with twice the effort and another seed. Of their 50 lowest barriers, 37 stayed within 0.05 eV. The rest moved by a median of 24%, and three several-fold, mostly as the defect began in another form. At the full cutoff and with opposite finite differences, 12 hops' r²SCAN prefactors moved by 0.08 of a decade (root mean square; 20%), but the harmonic approximation itself wasn't tested. Converged again in cells eight times as large, in r²SCAN at the lower cutoff, 61 barriers moved by 0.10 eV (root mean square; 12% of their mean), and most where the defect rearranges the film widely. Nine more had saddles whose filled level lay over r²SCAN's conduction edge or within 0.3 eV of it, and at least four of those ionised. Even with their electrons kept at the defect, the nine fell by 25% on average (17% in HSE06 at those structures), and two by over 75%. ", "lab_check": "Nothing that this method gives for defects in this film has been checked against measurements. Against six measured amorphous oxides with Sn or Mg, HSE06's gaps were on average 31% too narrow, and HISS's and DD-PBE0's 12 and 15% off (root mean squares). What follows is of the same method in oxides of In, Ga and Zn alone. We found no measured barrier or rate that is known to be this defect's, so these values are unchecked. Models of films' anneals and transistors' drift that were built on like calculations have missed their tests against measurements.", "cell": {"atoms": "In33 Al11 Zn22 O88", "side_Å": 12.41, "film's_density_g/cm³": 5.88}, "site": "cell 6, site 78 (In2Zn), an O that was chosen at random, apart from its cell's others", "charges": [{"charge": "+2", "start": {"vacant_O_site_in_the_perfect_film": {"its_metals_(and_how_many_O_each_has)": "Zn at 1.96 Å (5 O), In at 2.07 Å (4 O), In at 2.13 Å (6 O)", "Bader_charge_e": -1.26, "electron's_potential_energy_over_the_mean_at_O_eV": 0.45}}, "search": "12 relaxations at neighbouring places, 34 NEBs and 29 saddles", "hops": [{"hop": "the vacancy moves", "saddles_on_the_way": 1, "film's_change": {"furthest_move": "O by 1.79 Å", "move_over_0.5_Å": "5 O, 2 In and 1 Zn", "bonds_broken": "2 In–O, 1 Al–O and 4 Zn–O", "bonds_made": "3 In–O and 4 Zn–O"}, "saddle": {"its_unstable_mode_moves_most": "O", "moving_O's_metals": "Zn at 1.88 Å (4 O), In at 2.02 Å (4 O)", "atoms_within_3.5_Å_of_the_moving_O_xyz": "O 0.00 0.00 0.00; Zn 1.27 -1.25 -0.61; In -1.14 1.29 -1.06; Zn -1.65 -1.67 -1.13; O -1.83 2.09 0.74; O 0.64 -1.25 -2.66; O -0.71 -2.53 1.48; In 2.41 1.81 -0.39; O -2.02 -0.21 -2.32; O 3.05 -0.36 -0.32; Al -0.39 2.69 1.53; Al -2.18 -1.60 1.73; O -3.06 -1.18 0.25; O 0.87 3.17 0.39; O 1.77 1.64 -2.46; O 0.36 1.89 2.90; Zn 0.78 -2.18 2.61", "imaginary_wavenumber_cm⁻¹": 172}, "end": {"metals_about_the_emptied_site": "In2AlZn"}, "end_over_the_start_eV": {"r²SCAN": 0.16, "HSE06": 0.1, "DD-PBE0": 0.09, "HISS": 0.07}, "barrier_eV": {"r²SCAN": 0.79, "HSE06": 0.8, "DD-PBE0": 0.8, "HISS": 0.85, "HSE06, relaxed": 0.8}, "barrier's_range_across_methods": {"eV": 0.06, "percent_of_their_mean": 7}, "zero-point_change_eV": -0.02, "rates": {"100 °C": {"prefactor_THz": 270.0, "log10_of_the_rate_per_second": {"r²SCAN": 3.7, "HSE06": 3.6, "DD-PBE0": 3.6, "HISS": 3.0, "HSE06, relaxed": 3.7}, "range_in_decades": 0.8}, "250 °C": {"prefactor_THz": 300.0, "log10_of_the_rate_per_second": {"r²SCAN": 6.9, "HSE06": 6.8, "DD-PBE0": 6.7, "HISS": 6.3, "HSE06, relaxed": 6.8}, "range_in_decades": 0.5}, "400 °C": {"prefactor_THz": 310.0, "log10_of_the_rate_per_second": {"r²SCAN": 8.6, "HSE06": 8.5, "DD-PBE0": 8.5, "HISS": 8.2, "HSE06, relaxed": 8.5}, "range_in_decades": 0.4}}, "notes": ["At the end, relaxing in HSE06 led to another structure, with a move of 0.7 Å, so that has no value."]}, {"hop": "the vacancy moves", "saddles_on_the_way": 8, "at_the_highest": "a rearrangement on the way", "film's_change": {"furthest_move": "O by 2.28 Å", "move_over_0.5_Å": "23 O, 9 Zn and 5 In", "bonds_broken": "9 In–O, 1 Al–O and 13 Zn–O", "bonds_made": "9 In–O, 2 Al–O and 13 Zn–O"}, "saddle": {"its_unstable_mode_moves_most": "O", "moving_O's_metals": "Zn at 1.96 Å (4 O), Zn at 2.03 Å (5 O), In at 2.16 Å (5 O)", "atoms_within_3.5_Å_of_the_moving_O_xyz": "O 0.00 0.00 0.00; Zn 0.62 -1.58 -0.96; Zn -0.58 1.68 -0.98; In 1.05 0.27 1.87; In -2.66 -0.11 0.94; In 2.26 1.36 -1.13; O 2.42 1.59 0.88; O 0.74 1.61 -2.53; O -2.56 1.73 0.10; O -0.96 -2.93 -0.54; O -0.38 1.67 2.63; O 1.24 -1.82 2.33; O -0.07 -1.50 -2.83; O 0.22 3.34 -0.01", "imaginary_wavenumber_cm⁻¹": 88}, "end": {"metals_about_the_emptied_site": "In2Zn2"}, "end_over_the_start_eV": {"r²SCAN": 0.53, "HSE06": 0.6, "DD-PBE0": 0.6, "HISS": 0.68, "HSE06, relaxed": 0.6}, "barrier_eV": {"r²SCAN": 0.91, "HSE06": 1.01, "DD-PBE0": 1.05, "HISS": 1.22, "HSE06, relaxed": 1.0}, "barrier's_range_across_methods": {"eV": 0.31, "percent_of_their_mean": 30}, "zero-point_change_eV": -0.08, "other_saddles_that_slow_it": [{"over_r²SCAN's_highest_eV": {"r²SCAN": -0.03, "HSE06": -0.07, "DD-PBE0": -0.08, "HISS": -0.14}, "imaginary_wavenumber_cm⁻¹": 110, "zero-point_change_eV": -0.05, "prefactor_THz": {"100 °C": 11.0, "250 °C": 8.9, "400 °C": 8.0}}, {"over_r²SCAN's_highest_eV": {"r²SCAN": -0.14, "HSE06": -0.1, "DD-PBE0": -0.09, "HISS": -0.11}, "imaginary_wavenumber_cm⁻¹": 56, "zero-point_change_eV": -0.06, "prefactor_THz": {"100 °C": 20.0, "250 °C": 14.0, "400 °C": 13.0}}, {"over_r²SCAN's_highest_eV": {"r²SCAN": -0.17, "HSE06": -0.2, "DD-PBE0": -0.21, "HISS": -0.29}, "imaginary_wavenumber_cm⁻¹": 101, "zero-point_change_eV": -0.04, "prefactor_THz": {"100 °C": 12.0, "250 °C": 10.0, "400 °C": 9.3}}], "rates": {"100 °C": {"prefactor_THz": 230.0, "log10_of_the_rate_per_second": {"r²SCAN": 1.1, "HSE06": 0.1, "DD-PBE0": -0.3, "HISS": -2.3, "HSE06, relaxed": 0.2}, "range_in_decades": 3.4}, "250 °C": {"prefactor_THz": 170.0, "log10_of_the_rate_per_second": {"r²SCAN": 4.4, "HSE06": 3.6, "DD-PBE0": 3.4, "HISS": 2.1, "HSE06, relaxed": 3.7}, "range_in_decades": 2.4}, "400 °C": {"prefactor_THz": 150.0, "log10_of_the_rate_per_second": {"r²SCAN": 6.2, "HSE06": 5.6, "DD-PBE0": 5.4, "HISS": 4.4, "HSE06, relaxed": 5.7}, "range_in_decades": 1.8}}, "notes": ["Its rates count the other saddles given too, while the barrier and the prefactor beside them are those of r²SCAN's highest alone. A height over it is from single points at both saddles, as the search left them, with spin tested only at a narrow gap. Relaxed HSE06 takes HSE06's."]}, {"hop": "the vacancy moves", "saddles_on_the_way": 5, "film's_change": {"furthest_move": "O by 1.93 Å", "move_over_0.5_Å": "8 O, 6 Zn and 3 In", "bonds_broken": "7 In–O, 1 Al–O and 8 Zn–O", "bonds_made": "6 In–O, 1 Al–O and 8 Zn–O"}, "saddle": {"its_unstable_mode_moves_most": "O", "moving_O's_metals": "Zn at 1.86 Å (4 O), In at 2.07 Å (5 O)", "atoms_within_3.5_Å_of_the_moving_O_xyz": "O 0.00 0.00 0.00; Zn -0.28 -1.84 -0.06; In 0.97 1.67 -0.74; In 1.04 0.68 2.45; O 2.17 1.58 0.96; In -2.13 1.06 -1.63; O -0.19 1.27 -2.67; O -0.49 3.00 0.04; O -2.28 -2.12 0.16; Al -1.70 2.40 1.18; O -0.93 1.64 2.57; O -2.88 1.42 0.31; O 0.71 -2.84 1.40; O -0.09 -0.92 3.36", "imaginary_wavenumber_cm⁻¹": 125}, "end": {"metals_about_the_emptied_site": "In3Zn"}, "end_over_the_start_eV": {"r²SCAN": 0.48, "HSE06": 0.49, "DD-PBE0": 0.5, "HISS": 0.55, "HSE06, relaxed": 0.48}, "barrier_eV": {"r²SCAN": 1.05, "HSE06": 1.18, "DD-PBE0": 1.22, "HISS": 1.4, "HSE06, relaxed": 1.17}, "barrier's_range_across_methods": {"eV": 0.35, "percent_of_their_mean": 29}, "zero-point_change_eV": -0.06, "rates": {"100 °C": {"prefactor_THz": 19.0, "log10_of_the_rate_per_second": {"r²SCAN": -1.0, "HSE06": -2.7, "DD-PBE0": -3.2, "HISS": -5.7, "HSE06, relaxed": -2.5}, "range_in_decades": 4.7}, "250 °C": {"prefactor_THz": 15.0, "log10_of_the_rate_per_second": {"r²SCAN": 3.0, "HSE06": 1.8, "DD-PBE0": 1.4, "HISS": -0.3, "HSE06, relaxed": 1.9}, "range_in_decades": 3.4}, "400 °C": {"prefactor_THz": 13.0, "log10_of_the_rate_per_second": {"r²SCAN": 5.2, "HSE06": 4.3, "DD-PBE0": 4.0, "HISS": 2.6, "HSE06, relaxed": 4.4}, "range_in_decades": 2.6}}}]}, {"charge": "0", "start": {"vacant_O_site_in_the_perfect_film": {"its_metals_(and_how_many_O_each_has)": "Zn at 1.96 Å (5 O), In at 2.07 Å (4 O), In at 2.13 Å (6 O)", "Bader_charge_e": -1.26, "electron's_potential_energy_over_the_mean_at_O_eV": 0.45}, "trapped_electrons": {"of_the_highest_filled_level": "In with 3 O has 23% (and gains 0.63 e), In with 5 O has 6% (and gains 0.20 e)", "closest_of_those_metals": "In–In at 3.19 Å, against 3.47 in the perfect film"}}, "search": "13 relaxations at neighbouring places, 20 NEBs and 22 saddles", "ionising": "It can give electrons to the conduction band. In r²SCAN the lowest such way found has its top 0.04 eV over the start. That is only an upper bound, and has no rate, since the band lies well over its true edge at this k-point. That way is lower than any hop that was found at this charge, so in r²SCAN it would probably ionise first.", "hops": [{"hop": "the vacancy moves", "saddles_on_the_way": 2, "film's_change": {"furthest_move": "O by 3.22 Å", "move_over_0.5_Å": "3 O and 2 Zn", "bonds_broken": "2 In–O and 2 Zn–O", "bonds_made": "2 In–O and 3 Zn–O"}, "saddle": {"its_unstable_mode_moves_most": "O", "moving_O's_metals": "Zn at 2.10 Å (4 O), Zn at 2.18 Å (4 O), In at 2.19 Å (4 O), Zn at 2.33 Å (5 O), In at 2.48 Å (5 O)", "atoms_within_3.5_Å_of_the_moving_O_xyz": "O 0.00 0.00 0.00; Zn 1.62 0.47 -1.26; Zn -1.66 -1.29 0.59; In -1.30 1.67 0.58; Zn 0.81 -0.99 1.95; In -1.13 -0.29 -2.19; O -2.55 0.17 -0.38; O 1.53 2.25 -0.51; In 1.17 -2.40 -1.04; O -1.18 -0.97 2.47; O 2.51 0.14 1.77; O 0.73 -2.82 1.12; O 0.76 0.40 -3.08; O 2.96 -0.99 -1.19", "imaginary_wavenumber_cm⁻¹": 99}, "end": {"trapped_electrons": {"of_the_highest_filled_level": "In with 4 O has 18% (and gains 0.59 e), In with 4 O has 15% (and gains 0.48 e)", "closest_of_those_metals": "In–In at 2.99 Å, against 3.58 in the perfect film"}, "metals_about_the_emptied_site": "In2Zn2"}, "end_over_the_start_eV": {"r²SCAN": 0.12, "HSE06": 0.15, "DD-PBE0": 0.13, "HISS": 0.14, "HSE06, relaxed": 0.17}, "barrier_eV": {"r²SCAN": 1.03, "HSE06": 1.21, "DD-PBE0": 1.27, "HISS": 1.53, "HSE06, relaxed": 1.23}, "barrier's_range_across_methods": {"eV": 0.5, "percent_of_their_mean": 40}, "zero-point_change_eV": -0.09, "other_saddles_that_slow_it": [{"over_r²SCAN's_highest_eV": {"r²SCAN": -0.08, "HSE06": -0.23, "DD-PBE0": -0.3, "HISS": -0.5}, "imaginary_wavenumber_cm⁻¹": 92, "zero-point_change_eV": -0.04, "prefactor_THz": {"100 °C": 30.0, "250 °C": 28.0, "400 °C": 26.0}}], "rates": {"100 °C": {"prefactor_THz": 300.0, "log10_of_the_rate_per_second": {"HSE06": -1.9, "DD-PBE0": -2.7, "HISS": -6.2, "HSE06, relaxed": -2.1}, "range_in_decades": 4.4}, "250 °C": {"prefactor_THz": 220.0, "log10_of_the_rate_per_second": {"HSE06": 2.7, "DD-PBE0": 2.1, "HISS": -0.4, "HSE06, relaxed": 2.5}, "range_in_decades": 3.1}, "400 °C": {"prefactor_THz": 200.0, "log10_of_the_rate_per_second": {"HSE06": 5.2, "DD-PBE0": 4.8, "HISS": 2.8, "HSE06, relaxed": 5.1}, "range_in_decades": 2.4}}, "notes": ["At the saddle, in r²SCAN, the highest filled level lies over the conduction edge or within 0.3 eV of it, so in a larger cell the band may take its electrons.", "Its rates count the other saddle given too, while the barrier and the prefactor beside them are those of r²SCAN's highest alone. A height over it is from single points at both saddles, as the search left them, with spin tested only at a narrow gap. Relaxed HSE06 takes HSE06's."]}], "notes": ["The search went on past any minimum in which its electrons stayed on the same two metals, or in the same lone pair of a Sn, Sb or Ge, and counted that as its own site.", "At the start, in r²SCAN, the highest filled level lies over the conduction edge or within 0.3 eV of it, so in a larger cell the band may take its electrons."]}], "note_on_the_runs": "A run of rough relaxations has up to four, with the time of all and the steps of the longest.", "run_times": ["rough r²SCAN relaxations of a search, in our DFT code, 7 runs (153 atoms): 57 to 888 s each on 4 vCPUs (AMD EPYC, Intel Xeon).", "rough r²SCAN bands, with their saddles and descents, in our DFT code, 54 runs (153 atoms): 121 to 5,271 s each on 4 vCPUs (AMD EPYC, Intel Xeon).", "r²SCAN saddle search and single point, in our DFT code, 5 runs (153 atoms): 174 to 439 s each on 8 vCPUs (AMD EPYC, Intel Xeon).", "single points in HSE06, DD-PBE0, HISS, with the search for lower states, in our DFT code, 8 runs (153 atoms): 38 to 85 s each on one H100.", "HSE06 saddle search and single point, in our DFT code, 4 runs (153 atoms): 27 to 44 s each on one H100.", "r²SCAN relaxation and single point, in our DFT code, 4 runs (153 atoms): 127 to 451 s each on 8 vCPUs (AMD EPYC, Intel Xeon).", "HSE06 relaxation and single point, in our DFT code, 4 runs (153 atoms): 22 to 28 s each on one H100.", "the whole cell's rough r²SCAN force constants, by finite differences, in our DFT code, 10 runs (153 atoms): 141 to 173 s each on one H100.", "single points in r²SCAN, HSE06, DD-PBE0, HISS, with the search for lower states, in our DFT code, 7 runs (153 atoms): 37 to 92 s each on one H100."]}